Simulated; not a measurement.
{"formula": "Sr6Bi2O11", "space_group": "P1", "property": "elastic stiffness", "method": {"name": "r²SCAN, from the stresses under strains of about 1% with the atoms relaxed, at 0 K", "program": "dft", "known_error": "In our tests of r²SCAN on semiconductors and insulators without moments, the bulk modulus was typically 6% from the measured one (167 crystals), and the shear modulus 4%, mostly too high (57)."}, "notes": ["The constants are the independent ones, in Voigt's notation, with x along a and y in the plane of a and b.", "The first three moduli are a polycrystal's, as Hill's means of Reuss's and Voigt's bounds, and they give the sound speeds and the Debye temperature. The hydrostatic bulk modulus is a single crystal's, in the limit of zero pressure. The minimum conductivity is Cahill's estimate of what vibrations alone would carry in the same solid fully disordered, at high temperature, and isn't the crystal's.", "An elastically stable crystal can still have unstable vibrations.", "The values leave out spin–orbit coupling.", "The remaining notes are on the crystal's structure and ground state.", "The gap in r²SCAN is typically 20 to 30% too narrow, by our tests."], "values": {"bulk_modulus_GPa": 87.6, "shear_modulus_GPa": 42.2, "young_modulus_GPa": 109, "poisson_ratio": 0.29, "elastically_stable": true, "elastic_constants_GPa": {"C11": 131, "C12": 61.3, "C13": 57.0, "C22": 139, "C23": 55.0, "C33": 178, "C44": 44.8, "C55": 40.6, "C66": 37.4, "C14": -1.2, "C15": 0.5, "C16": 4.2, "C24": 5.3, "C25": 2.2, "C26": 5.5, "C34": -3.0, "C35": -3.0, "C36": -0.5, "C45": 1.7, "C46": -0.3, "C56": -0.3}, "density_g_per_cm3": 6.0, "hydrostatic_bulk_modulus_GPa": 87.0, "bulk_modulus_bounds_GPa": [87.0, 88.3], "shear_modulus_bounds_GPa": [41.5, 42.9], "universal_anisotropy_index": 0.17, "bulk_over_shear_modulus": 2.08, "young_moduli_along_x_y_z_GPa": [96.6, 104, 145], "linear_compressibilities_along_x_y_z_per_TPa": [4.48, 4.11, 2.91], "longitudinal_sound_speed_km_per_s": 4.9, "transverse_sound_speed_km_per_s": 2.65, "mean_sound_speed_km_per_s": 2.96, "debye_temperature_K": 347, "minimum_lattice_thermal_conductivity_W_per_m_K": 0.88}, "structure": {"cell": {"a": 6.062, "b": 6.078, "c": 19.614, "alpha": 81.72, "beta": 82.38, "gamma": 60.26}, "sites": [["Sr", "1a", 0, 0, 0], ["Sr", "1a", 0.0226, 0.0851, 0.8166], ["Sr", "1a", 0.1755, 0.2592, 0.4023], ["Sr", "1a", 0.2254, 0.3612, 0.2188], ["Sr", "1a", 0.3082, 0.315, 0.0292], ["Sr", "1a", 0.3824, 0.4451, 0.6904], ["Sr", "1a", 0.4676, 0.5898, 0.5008], ["Sr", "1a", 0.5226, 0.6326, 0.3185], ["Sr", "1a", 0.6603, 0.7204, 0.9012], ["Sr", "1a", 0.6848, 0.801, 0.7186], ["Sr", "1a", 0.8238, 0.8909, 0.5278], ["Sr", "1a", 0.8713, 0.0465, 0.1902], ["Bi", "1a", 0.0212, 0.2485, 0.6094], ["Bi", "1a", 0.3383, 0.4038, 0.8598], ["Bi", "1a", 0.675, 0.6806, 0.1094], ["Bi", "1a", 0.8461, 0.9556, 0.3592], ["O", "1a", 0.0214, 0.6814, 0.1095], ["O", "1a", 0.0381, 0.526, 0.7933], ["O", "1a", 0.0817, 0.678, 0.9272], ["O", "1a", 0.0919, 0.0686, 0.295], ["O", "1a", 0.1524, 0.6894, 0.4186], ["O", "1a", 0.1639, 0.053, 0.5247], ["O", "1a", 0.1839, 0.4853, 0.5822], ["O", "1a", 0.2193, 0.1048, 0.6949], ["O", "1a", 0.231, 0.1444, 0.9131], ["O", "1a", 0.44, 0.6613, 0.8019], ["O", "1a", 0.4773, 0.8223, 0.0237], ["O", "1a", 0.5106, 0.0535, 0.1376], ["O", "1a", 0.5295, 0.212, 0.3041], ["O", "1a", 0.546, 0.5383, 0.1953], ["O", "1a", 0.5988, 0.1208, 0.7951], ["O", "1a", 0.6114, 0.8392, 0.4236], ["O", "1a", 0.6348, 0.2925, 0.9268], ["O", "1a", 0.6765, 0.5943, 0.6102], ["O", "1a", 0.7474, 0.2476, 0.4244], ["O", "1a", 0.7833, 0.0866, 0.635], ["O", "1a", 0.9076, 0.3078, 0.0813], ["O", "1a", 0.9231, 0.6827, 0.291]], "relaxed_in": "r²SCAN", "starting_structure": "a guess, made by putting other elements into another crystal's structure, and relaxing or resizing it with learned potentials"}, "ground_state": {"method": "r²SCAN", "program": "dft", "energy_above_hull_meV_per_atom": 0, "magnetic_order": "none"}, "run_times": {"this_property": ["r²SCAN relaxation in a fixed cell for the elastic constants, 13 runs (38 atoms, 40 k-points): from 59 s (3 steps) to 2.1 min (5 steps) on 16 vCPUs (AMD EPYC), summing to 22 min."]}}